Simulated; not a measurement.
{"formula": "FrSrAt3", "space_group": "Cmcm", "property": "Bader charges", "method": {"name": "r²SCAN+rVV10, with Bader's analysis of the density", "program": "our DFT code", "known_error": "In our tests on over 100 crystals, our DFT code's and VASP's mean charges of an element differed by 0.01 e in the median, and by about 0.3 e at most, in perchlorates, where our DFT code's match a calculation with all the electrons."}, "notes": ["A Bader charge is not an oxidation state: in a salt it's usually smaller, and in an alloy it also counts how the atoms share the space.", "Our own script averages the atoms' charges, and gives any maximum of the density on a bond between two like atoms of a non-metal or metalloid to those atoms.", "The values leave out spin–orbit coupling.", "The remaining notes are on the crystal's structure and ground state.", "Nearly all the compounds of At and Fr from which the hull is built are copies of like elements' compounds, so a missing competing phase is likelier than usual.", "Spin–orbit coupling, left out unless a result names it, is strong in At. In our r²SCAN tests it raised four astatides' formation energies by 0.2 eV per At atom, lowered KAtF₄'s by as much, and narrowed the astatides' gaps by up to 0.9 eV.", "The gap in r²SCAN+rVV10 is typically 20 to 30% too narrow, by our tests.", "With spin–orbit coupling a gap in r²SCAN+rVV10 is usually too narrow, so it needn't be nearer the real one than the gap without."], "values": {"mean_charges_e": {"Fr": 0.8, "Sr": 1.51, "At": -0.77}, "mean_basin_volumes_Å3": {"Fr": 45.8, "Sr": 21.2, "At": 62.2}}, "structure": {"cell": {"a": 4.918, "b": 15.995, "c": 12.89}, "sites": [["Fr", "4c", 0, 0.2504, 0.25], ["Sr", "4a", 0, 0, 0], ["At", "4c", 0, 0.9481, 0.25], ["At", "8f", 0, 0.3593, 0.5422]], "relaxed_in": "r²SCAN+rVV10", "starting_structure": "a guess, made by putting other elements into another crystal's structure, with its cell estimated from like compounds, by learned potentials and a fit to DFT's volumes"}, "ground_state": {"method": "r²SCAN+rVV10", "program": "our DFT code", "energy_above_hull_meV_per_atom": 0, "magnetic_order": "none"}, "run_times": {"this_property": ["Our DFT code, r²SCAN+rVV10 single point with Bader charges (10 atoms, 96 k-points): 74 s on 4 vCPUs (Intel Xeon)."]}}